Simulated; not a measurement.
{"material": "Pm-3m PrB₆(111) on P6₃/mmc MoSe₂(0001)", "family": "metals on semiconductors and insulators", "design": {"substrate": "MoSe2", "film": "PrB6", "fit": 1}, "method": "One abrupt interface between two stoichiometric slabs in vacuum, at 0 K, with the film strained to the substrate. Indices are on the axes of each space group's standard setting. Each crystal was relaxed beforehand in r²SCAN+rVV10 in VASP. The learned potential PET-MAD ranked its faces and endings, and with D3 chose the arrangement, and but for magnetic metals and some other magnets set the film's thinning and inner displacements and each slab's far face, which DFT holds as they are. r²SCAN+rVV10 in our DFT code (PAW, 480 eV, dipole correction) relaxed up to 6 Å on each side of the interface, and the same atoms of each slab alone, for up to three pairs of endings. The values are those of the pair with the highest work of separation less the cost of its two cuts, which is the potential's less what the bare slabs gain in DFT. Band edges are those of the unstrained bulk crystals in HSE06, plus any spin–orbit shift from r²SCAN in VASP, lined up by the atoms' potentials in each slab's middle, and followed to the interface along any field there.", "check_against_measurements": {"summary": "The barriers were compared with published measurements on 249 pairs, whatever face was measured and with a pair's two barriers related by its measured gap, and were 0.45 eV off for electrons and 0.53 for holes (root mean square), with the largest misses on wide gaps. Their differences between two substrates under one metal beat predicting none, though for electrons only narrowly without the gaps of over 5 eV, but those between two metals on one substrate didn't: they were 0.44 eV off against 0.38, though 70% of those measured at 0.2 eV or more had the right sign. The works were compared with those of 62 pairs, mostly from liquid drops on ceramics or glass and then raised by 28% (the median by which the solid metals' calculated surface energies exceed their liquids' measured surface tensions), and were 0.76 J/m² too high on average, most of all on nitrides, SiC and diamond, and their differences were worse than predicting none (1.04 against 0.54 J/m²). The dipole is unchecked. Where two metals' barriers were calculated to differ by 0.65 eV or more, the measured difference was typically a third of that, so a ranking of metals is the calculation's, and may not hold in real contacts. The 25 electron barriers that were calculated at 0.6 eV or less, with 1.5 eV or more for holes, were 0.5 eV too low on average. About a fifth of the library was added after this comparison: most of its magnets, ordered alloys and semimetals, every crystal of over 24 atoms, and those with Pr, Nd or a noble gas. Eleven electron barriers with those metals, seven of them Cr's, were then 0.77 eV off, or 0.43 without Cr on BN, which was 2.2 eV too low. Three more were stopped unfinished.", "properties": {"electron barrier": {"bar": "missed, with an error in a change of substrate of 0.63 eV, against a bar of 0.40 and 1.31 for predicting no change", "least_change_taken_as_resolved": "0.65 eV"}, "hole barrier": {"bar": "missed, with an error in a change of substrate of 0.80 eV, against a bar of 0.40 and 1.71 for predicting no change", "least_change_taken_as_resolved": "0.8 eV"}}, "failed": {"a barrier's change between two metals on one substrate": "an error of 0.44 eV, against a bar of 0.40 and 0.38 for predicting no change", "work of separation": "an error in a change of 1.04 J/m², against a bar of 0.45 and 0.54 for predicting no change"}}, "known_limit": "Against measurements of liquid metals on crystals with a gap, this method's works of separation did worse than predicting no change. They are those of ideal, clean faces, and can be many times the measured ones, above all on diamond, SiC and nitrides.", "warnings": ["The 4f electrons of Pr are held in the core, as for a trivalent atom, by pslibrary's PAW files with an added f projector that was set by agreement with VASP.", "Nothing tests how far the two crystals would react in time, or whether this interface could be grown. Other faces, endings or oxygen contents can give very different values."], "substrate": {"formula": "MoSe2", "space_group": "P6_3/mmc", "lattice_lengths_A": [3.31, 3.31, 13.126], "face": "(0001)", "cells_in_the_ending": 1, "outer_planes_before_relaxing": "Se, Mo at 1.7 Å", "on_the_relaxed_bare_face": "each element's outermost atom lies at a depth of 0.0 Å for Se and 1.7 Å for Mo", "hse06_gap_eV": 1.4, "r2scan_rvv10_gap_without_spin_orbit_coupling_eV": 1.0, "spin_orbit_coupling_included": true, "bare_ionisation_energy_eV": 5.4, "bare_electron_affinity_eV": 4.0}, "film": {"formula": "PrB6", "space_group": "Pm-3m", "lattice_lengths_A": [4.135, 4.135, 4.135], "face": "(111)", "cells_in_the_ending": 1, "outer_planes_before_relaxing": "B₃, Pr at 0.5 Å, B₃ at 1.0 Å, B₃ at 2.4 Å", "on_the_relaxed_bare_face": "each element's outermost atom lies at a depth of 0.0 Å for B and 0.5 Å for Pr", "note": "The lattice lengths are the unstrained crystal's, and the bare levels the strained film's.", "bare_work_function_eV": 4.17}, "fit": "1 cell of PrB₆(111) on 3 of MoSe₂(0001), with [1-10] along [1-100], in 28.5 Å² and 71 atoms; the film is strained by −2.0% and −2.0% in the plane and +1.6% along its normal", "values": {"electron_barrier_eV": 0.28, "hole_barrier_eV": 1.12, "work_of_separation_J_per_m2": 0.44, "shortest_distance_across_A": 2.97, "interface_dipole_eV": -0.1}, "standard_errors": {}, "definitions": {"electron_barrier_eV": "The substrate's conduction edge less the Fermi level.", "hole_barrier_eV": "The Fermi level less the substrate's valence edge.", "work_of_separation_J_per_m2": "The energy to part the interface into two relaxed slabs, with the film still strained.", "shortest_distance_across_A": "The shortest distance between an atom of the substrate and one of the film.", "interface_dipole_eV": "How far joining raises the film's levels against the substrate's, from where a common vacuum level puts them."}, "search": ["the learned potential PET-MAD, with D3's dispersion, relaxed 32 placings, and has a work of separation of 0.47 J/m² for this one", "MoSe₂ ends, before relaxing and in one cell of its face, in Se, Mo at 1.7 Å", "PrB₆ ends, before relaxing and in one cell of its face, in B₃, Pr at 0.5 Å, B₃ at 1.0 Å, B₃ at 2.4 Å", "the potential has no spin, and was given La in place of Pr"], "other_endings": [], "bonding": "shortest distance across 2.97 Å (B–Se, the film's atom first); contacts within 1.17 times their covalent radii and 0.7 Å of both atoms' shortest: Pr–Se 3.5 per nm² at 3.66 Å", "structure": {"cell_A": [[0.0, 5.733, 0.0], [-4.965, -2.867, 0.0], [0.0, 0.0, 50.4]], "symbols": "Se Mo Se Se Mo Se Se Mo Se Se Mo Se Se Mo Se Se Mo Se Se Mo Se Se Mo Se Se Mo Se Se Mo Se Se Mo Se Se Mo Se B B B Pr B B B B B B Pr B B B B B B Pr B B B B B B Pr B B B B B B Pr B B B", "substrate_atoms": 36, "positions_from_the_learned_potential_A": [[-1.65, 0.96, 6.98], [-3.31, 1.91, 8.63], [-1.65, 0.95, 10.28], [-3.31, 1.91, 13.57], [-1.66, 0.96, 15.23], [-3.31, 1.91, 16.89], [-1.66, 0.96, 20.13], [-3.31, 1.91, 21.79], [-1.66, 0.96, 23.45], [-3.29, 1.9, 26.67], [-1.64, 0.95, 28.34], [-3.29, 1.91, 29.99], [-3.31, 3.82, 6.98], [-4.96, -0.96, 8.63], [-3.31, 3.82, 10.28], [0.0, 1.91, 13.57], [-3.31, -1.91, 15.23], [0.0, 1.91, 16.89], [-3.31, -1.91, 20.13], [0.0, 1.91, 21.79], [-3.31, -1.91, 23.45], [-4.96, -0.96, 26.68], [-3.3, 3.81, 28.32], [-4.94, -0.95, 29.96], [-4.96, 0.96, 6.98], [-1.65, 4.78, 8.63], [-4.96, 0.95, 10.28], [-1.66, 4.78, 13.57], [0.0, 3.82, 15.23], [-1.66, 4.78, 16.89], [0.0, 3.82, 20.13], [-1.66, 4.78, 21.79], [0.0, 3.82, 23.45], [-1.64, 4.77, 26.68], [-4.94, 0.95, 28.33], [-1.65, 4.76, 29.98], [-3.09, -1.28, 43.42], [-3.09, 2.85, 43.42], [-1.71, 3.65, 43.42], [-0.98, 0.79, 42.99], [-3.79, -0.06, 42.63], [-3.8, 1.64, 42.63], [-0.3, 3.65, 42.63], [-4.78, 1.64, 41.15], [-4.78, -0.07, 41.15], [-3.29, 0.79, 41.15], [-2.63, 3.65, 40.62], [-0.48, -0.08, 40.15], [-0.47, 1.65, 40.15], [-1.98, 0.79, 40.15], [-1.47, 1.65, 38.71], [-1.48, -0.08, 38.71], [-4.94, -2.09, 38.71], [-4.28, 0.78, 38.18], [-2.13, 2.79, 37.69], [-2.13, -1.22, 37.69], [-3.63, -2.08, 37.69], [-3.13, -1.22, 36.25], [-3.13, 2.78, 36.25], [-1.64, 3.65, 36.24], [-0.97, 0.78, 35.77], [-3.79, -0.08, 35.25], [-3.8, 1.64, 35.26], [-0.32, 3.64, 35.24], [-4.77, 1.64, 33.78], [-4.77, -0.06, 33.77], [-3.3, 0.79, 33.79], [-2.63, 3.65, 33.32], [-0.5, 0.0, 33.02], [-0.5, 1.6, 32.96], [-1.89, 0.8, 33.03]], "relaxed_positions_A": [[-1.65, 0.96, 6.98], [-3.31, 1.91, 8.63], [-1.65, 0.95, 10.28], [-3.31, 1.91, 13.57], [-1.66, 0.96, 15.23], [-3.31, 1.91, 16.89], [-1.66, 0.96, 20.13], [-3.31, 1.91, 21.79], [-1.66, 0.96, 23.45], [-3.3, 1.89, 26.69], [-1.65, 0.94, 28.37], [-3.31, 1.9, 30.02], [-3.31, 3.82, 6.98], [-4.96, -0.96, 8.63], [-3.31, 3.82, 10.28], [0.0, 1.91, 13.57], [-3.31, -1.91, 15.23], [0.0, 1.91, 16.89], [-3.31, -1.91, 20.13], [0.0, 1.91, 21.79], [-3.31, -1.91, 23.45], [-4.97, -0.98, 26.69], [-3.31, 3.8, 28.34], [-4.95, -0.96, 29.99], [-4.96, 0.96, 6.98], [-1.65, 4.78, 8.63], [-4.96, 0.95, 10.28], [-1.66, 4.78, 13.57], [0.0, 3.82, 15.23], [-1.66, 4.78, 16.89], [0.0, 3.82, 20.13], [-1.66, 4.78, 21.79], [0.0, 3.82, 23.45], [-1.65, 4.77, 26.69], [-4.96, 0.94, 28.34], [-1.66, 4.74, 30.01], [-3.09, -1.28, 43.41], [-3.09, 2.86, 43.41], [-1.7, 3.65, 43.41], [-0.98, 0.79, 42.98], [-3.79, -0.06, 42.62], [-3.79, 1.64, 42.62], [-0.3, 3.66, 42.62], [-4.78, 1.65, 41.14], [-4.78, -0.07, 41.14], [-3.29, 0.79, 41.14], [-2.62, 3.65, 40.61], [-0.47, -0.08, 40.14], [-0.47, 1.66, 40.14], [-1.98, 0.79, 40.14], [-1.47, 1.66, 38.7], [-1.47, -0.08, 38.7], [-4.94, -2.08, 38.7], [-4.28, 0.79, 38.18], [-2.12, 2.79, 37.68], [-2.13, -1.21, 37.68], [-3.63, -2.08, 37.69], [-3.13, -1.21, 36.25], [-3.13, 2.78, 36.25], [-1.62, 3.66, 36.25], [-0.97, 0.79, 35.75], [-3.78, -0.08, 35.23], [-3.78, 1.66, 35.24], [-0.32, 3.65, 35.23], [-4.77, 1.66, 33.78], [-4.77, -0.06, 33.76], [-3.28, 0.8, 33.78], [-2.61, 3.67, 33.37], [-0.5, 0.0, 32.95], [-0.5, 1.61, 32.91], [-1.89, 0.81, 32.96]], "largest_force_eV_per_A": 0.071}, "run_times": ["structure search with the learned potential PET-MAD and D3 (71 atoms): 124 s on 16 vCPUs (AMD EPYC).", "r²SCAN+rVV10 potentials and edges of a bulk crystal in our DFT code (6 atoms): 5 s on 16 vCPUs (AMD EPYC).", "HSE06 band edges of a bulk crystal in our DFT code (6 atoms): 9 s on 16 vCPUs (AMD EPYC).", "r²SCAN+rVV10 relaxation of a slab in our DFT code, 3 runs (35 to 71 atoms): 54 to 249 s each on 16 vCPUs (Intel Xeon).", "r²SCAN+rVV10 single point of a slab in our DFT code, 3 runs (35 to 71 atoms): 54 to 679 s each on 16 vCPUs (Intel Xeon)."]}